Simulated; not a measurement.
{"formula": "SrPd9Sb2", "space_group": "I4_1/amd", "property": "plasma frequency and Fermi velocity", "method": {"name": "r²SCAN", "program": "The DFT code and BoltzTraP2 26.3.1", "known_error": "In our tests on 28 metals, its plasma frequencies missed the measured ones by 13% in the median and were mostly too high, most of all in the magnets Fe and FeSn, at 1.7 and 2.6 times the measured."}, "notes": ["BoltzTraP2 interpolated the bands from 351 irreducible k-points. The sums over the Fermi surface are at 300 K, without spin–orbit coupling. The plasma frequency is Drude's, unscreened. All electrons are taken to have one mean free path λ, which isn't calculated. Correlations that make electrons heavier are left out."], "values": {"plasma_frequency_eV": 3.1, "rms_fermi_velocity_1e5_m_per_s": 4.07, "resistivity_times_mean_free_path_1e-16_ohm_m2": 23.2, "lowest_plasma_frequency_eV": 2.51, "highest_plasma_frequency_eV": 4.02, "resistivity_times_mean_free_path_along_best_axis_1e-16_ohm_m2": 14.8, "resistivity_times_mean_free_path_along_worst_axis_1e-16_ohm_m2": 32.4}, "structure": {"origin_choice": 2, "cell": {"a": 11.13, "c": 6.966}, "sites": [["Sr", "4a", 0, 0.75, 0.125], ["Pd", "4b", 0, 0.25, 0.375], ["Pd", "32i", 0.1232, 0.0474, 0.1809], ["Sb", "8d", 0, 0, 0.5]], "relaxed_in": "r²SCAN", "starting_structure": "a guess, made by putting other elements into another crystal's structure, and relaxing or resizing it with learned potentials"}, "ground_state": {"method": "r²SCAN", "program": "dft", "energy_above_hull_meV_per_atom": 6, "magnetic_order": "none"}, "notes_on_the_results": {"notes": ["The plasma frequency is 2.51 eV in the ab plane and 4.02 along c, with a root mean square of 3.10. On their own k-mesh, these sums have 0.40 states per eV and atom at the Fermi level.", "The resistivity times λ is 32.4 × 10⁻¹⁶ Ω m² in the ab plane and 14.8 along c, with a harmonic mean of 23.2."]}, "run_times": {"this_property": ["r²SCAN single point with band energies, 7 runs (24 atoms, 108 k-points): from 23 s (bands at 29 k-points) to 5.1 min (bands at 320 k-points) on 16 vCPUs, summing to 13 min.", "BoltzTraP2, band interpolation and Boltzmann transport, 4 runs (24 atoms, 11 bands): from 4 s (29 irreducible k-points) to 5 s (351 irreducible k-points) on 4 vCPUs (AMD EPYC), summing to 19 s.", "Together these used 3.5 vCPU-hours."]}}